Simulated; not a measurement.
{"series": "Adsorption of SiH2I2 on β-Ga₂O₃(010)", "what_changes": "how the surface is ended", "about": "These values are gathered from the members' own records, and the series may have further members that aren't given here. A pair of members is compared in the methods that have both. The methods disagree on it if two put it in opposite orders, each by more than any stated margin, and it's otherwise too close to tell if one is within that margin. Signs are counted likewise. A percentage is null where the mean size is within the margin. Agreement between methods doesn't show that they're right.", "quantities": [{"quantity": "adsorption energy, in eV", "methods_and_checks": ["Plane-wave PAW DFT, with one adsorbate in a periodic slab's cell. A learned potential proposed the poses, r²SCAN+rVV10 relaxed the best, and the other functionals took its lowest structure, which they relaxed again on metals and left as it was elsewhere, so another form may be lower in them. Each value is for the lowest structure found in which the adsorbate stays whole, counted from the clean slab and the free adsorbate, and is negative for binding. A member that reacted in every start, or in effect in its lowest structure, is missing. Reactions weren't searched for and no barrier was calculated, so a member with no remark on a lower product may be only metastable too. Members can also differ in their cell, as each one's coverage shows, and unlike surfaces in their slab's thickness and in how fully they're ended."], "members": [{"member": "bare β-Ga₂O₃(010)", "note": "0.7 per nm²; Si bonded to the surface's O at 1.65 Å, with 1 I–Si bond much stretched; counted from a metastable form of the clean slab; the search also met a lower product of a reaction, at -5.10 eV in r²SCAN+rVV10; its class is unchecked against measurements; its own record has a doubt", "r²SCAN+rVV10": -1.98, "rev-vdW-DF2": -1.65, "RPBE-D3": -1.41, "HSE06-D3": -2.18, "ωB97M-V": -2.01}, {"member": "fluorinated β-Ga₂O₃(010), with 2.9 terminal F and 8.7 bridging F per nm²", "note": "0.7 per nm²; I bonded to the surface's Ga at 2.87 Å; counted from a metastable form of the clean slab; the search also met a lower product of a reaction, at -1.98 eV in r²SCAN+rVV10; its class is unchecked against measurements", "r²SCAN+rVV10": -1.12, "rev-vdW-DF2": -0.93, "RPBE-D3": -0.72, "HSE06-D3": -1.17, "ωB97M-V": -1.09}, {"member": "hydroxylated β-Ga₂O₃(010), with 5.8 terminal OH and 5.8 bridging OH per nm²", "note": "0.7 per nm²; Si bonded to the surface's O at 1.75 Å, hydrogen-bonded, with 2 O–H bonds of the slab opened; counted from a metastable form of the clean slab; the search also met a lower product of a reaction, at -2.05 eV in r²SCAN+rVV10; its class is unchecked against measurements", "r²SCAN+rVV10": -0.81, "rev-vdW-DF2": -0.52, "RPBE-D3": -0.3, "HSE06-D3": -1.04, "ωB97M-V": -0.69}], "agreement": {"margin": 0.05, "all methods": {"on_each_member's_sign": {"agree": 3, "disagree": 0}, "on_each_pair's_order": {"agree": 3, "disagree": 0}}, "rev-vdW-DF2 against r²SCAN+rVV10": {"on_each_member's_sign": {"agree": 3, "disagree": 0}, "on_each_pair's_order": {"agree": 3, "disagree": 0}, "mean_difference": 0.27, "mean_absolute_difference_as_percent_of_the_mean_size": 20.7, "mean_absolute_difference_in_changes_between_members_as_percent_of_their_mean_size": 12.0}, "RPBE-D3 against r²SCAN+rVV10": {"on_each_member's_sign": {"agree": 3, "disagree": 0}, "on_each_pair's_order": {"agree": 3, "disagree": 0}, "mean_difference": 0.493, "mean_absolute_difference_as_percent_of_the_mean_size": 37.9, "mean_absolute_difference_in_changes_between_members_as_percent_of_their_mean_size": 14.5}, "HSE06-D3 against r²SCAN+rVV10": {"on_each_member's_sign": {"agree": 3, "disagree": 0}, "on_each_pair's_order": {"agree": 3, "disagree": 0}, "mean_difference": -0.16, "mean_absolute_difference_as_percent_of_the_mean_size": 12.3, "mean_absolute_difference_in_changes_between_members_as_percent_of_their_mean_size": 15.4}, "ωB97M-V against r²SCAN+rVV10": {"on_each_member's_sign": {"agree": 3, "disagree": 0}, "on_each_pair's_order": {"agree": 3, "disagree": 0}, "mean_difference": 0.04, "mean_absolute_difference_as_percent_of_the_mean_size": 4.6, "mean_absolute_difference_in_changes_between_members_as_percent_of_their_mean_size": 12.8}}}]}